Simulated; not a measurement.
{"title": "Na dissolved in Ti₂AlC", "series": ["Guests in Ti₂AlC, between the sites", "Guests in Ti₂AlC, on the Al site", "Guests in Ti₂AlC, on the Ti site", "Na in conducting carbides, between the sites", "Na in conducting carbides, on a metal's site"], "method": "Plane-wave PAW DFT in our DFT code, in a neutral periodic cell of the ideal crystal, of fixed size, at 0 K, with no zero-point energy or spin–orbit coupling. The learned potential PET-OMat-S 1.0 proposed starting structures, and gives none of the values. r²SCAN relaxed them with quicker settings: a 2×2×2 k-mesh, a smearing of 0.2 eV, coarser grids, larger cores for a host's late metals, and plane waves that fade out around 390 eV. r²SCAN's energies are single points at those structures, on a 6×6×5 mesh (interpolated from a coarser one) with that cutoff at 390 eV and a search for lower electronic and magnetic states, and are extrapolated from a smearing of 0.1 eV to none. PBEsol, RPBE and optB86b-vdW gave single points on the coarse mesh, with spin only where r²SCAN has moments and with those structures stretched to each one's own lattice, and take r²SCAN's correction for the mesh.", "definitions": "A solution energy is that of putting one guest atom in the crystal, and is positive where that costs energy. The guest comes from body-centred cubic Na. A removed host atom joins its own pure element (hexagonal close-packed Ti; face-centred cubic Al; diamond), so energies for different sites aren't for one equilibrium. A relaxation volume is by how much the defect would swell the crystal at a fixed shape (which the bulk modulus also assumes), from the cell's pressure. The strain energy is roughly what that swelling would take off the solution energy, and hasn't been taken off.", "known_errors": "These solution energies haven't been checked against measurements. In tests, a final mesh 1.6 times as dense moved 9 solution energies by 0.03 eV on average (0.9% of their size, and 0.06 eV at most). Cells of twice the size moved 15 solution energies by 0.05 eV on average (1.4% of their size, and 0.19 eV at most). VASP in our DFT code's place moved 9 solution energies by 0.01 eV on average (0.3% of their size, and 0.03 eV at most).", "doubts": ["Some of these results are doubtful; see the notes after them."], "host": {"name": "Ti₂AlC", "structure": "layered MAX phase", "space_group": "P6_3/mmc (194)", "r²SCAN lattice constants, Å": [3.055, 3.055, 13.717], "r²SCAN bulk modulus, GPa": 147, "supercell": "128 sites, at least 12.22 Å from their images", "formation energy, eV per atom": {"r²SCAN": -0.83, "PBEsol": -0.77, "RPBE": -0.74, "optB86b-vdW": -0.77}, "r²SCAN mean Bader charges, e": {"Ti": 1.45, "Al": -0.82, "C": -2.07}}, "sites": {"on the Ti site": {"solution energy, eV": {"against pure Ti": {"r²SCAN": 4.48, "PBEsol": 4.71, "RPBE": 4.4, "optB86b-vdW": 4.44}}, "agreement": "r²SCAN, PBEsol, RPBE and optB86b-vdW put it from 4.40 to 4.71 eV, a spread of 7% of r²SCAN's value.", "in r²SCAN": {"guest's nearest atoms' distances, Å": {"C": [2.41, 2.41, 2.41], "Al": [2.88, 2.88, 2.88], "Ti": [3.09, 3.09, 3.09, 3.09, 3.09, 3.09, 3.12, 3.12, 3.12]}, "guest's Bader charge, e": 0.76, "guest's Bader volume, Å³": 7.2, "guest's moment, μB": 0.0, "relaxation volume, Å³": 8.2, "those distances in the perfect crystal, Å": {"C": [2.1, 2.1, 2.1]}, "guest's distance from the site, Å": 0.33, "largest move of a host atom, Å": 0.31, "strain energy of the fixed cell, eV": 0.02, "atoms around the guest (x y z from it, Å)": "C 1.60 -0.92 1.55; C -1.60 -0.92 1.55; C 0.00 1.85 1.55; Al 1.79 1.03 -2.01; Al -1.79 1.03 -2.01; Al 0.00 -2.07 -2.01; Ti 1.55 -2.65 0.35; Ti -1.55 -2.65 0.35; Ti 1.52 2.67 0.35; Ti -1.52 2.67 0.35; Ti -3.07 -0.01 0.35; Ti 3.07 -0.01 0.35; Ti 1.50 0.86 2.60; Ti 0.00 -1.73 2.60; Ti -1.50 0.86 2.60"}}, "on the Al site": {"solution energy, eV": {"against pure Al": {"r²SCAN": 2.82, "PBEsol": 2.85, "RPBE": 2.77, "optB86b-vdW": 2.81}}, "agreement": "r²SCAN, PBEsol, RPBE and optB86b-vdW put it from 2.77 to 2.85 eV, a spread of 3% of r²SCAN's value.", "in r²SCAN": {"guest's nearest atoms' distances, Å": {"Ti": [2.95, 2.95, 2.95, 2.95, 2.95, 2.95], "Al": [3.1, 3.11, 3.11, 3.11, 3.11, 3.11]}, "guest's Bader charge, e": 0.69, "guest's Bader volume, Å³": 8.2, "guest's moment, μB": 0.13, "relaxation volume, Å³": 7.7, "those distances in the perfect crystal, Å": {"Ti": [2.89, 2.89, 2.89, 2.89, 2.89, 2.89], "Al": [3.05, 3.05, 3.05, 3.05, 3.05, 3.05]}, "guest's distance from the site, Å": 0.0, "largest move of a host atom, Å": 0.07, "strain energy of the fixed cell, eV": 0.02, "atoms around the guest (x y z from it, Å)": "Ti -1.57 -0.91 2.32; Ti 0.00 1.82 -2.32; Ti 1.57 -0.91 2.32; Ti -1.57 -0.91 -2.32; Ti 0.00 1.82 2.32; Ti 1.57 -0.91 -2.32; Al -3.10 -0.03 0.00; Al 3.11 -0.03 0.00; Al -1.53 2.70 0.00; Al 1.53 2.70 0.00; Al 1.57 -2.69 0.00; Al -1.57 -2.69 0.00"}}, "added, as an interstitial": {"solution energy, eV": {"r²SCAN": 3.49, "PBEsol": 3.55, "RPBE": 3.49, "optB86b-vdW": 3.46}, "agreement": "r²SCAN, PBEsol, RPBE and optB86b-vdW put it from 3.46 to 3.55 eV, a spread of 3% of r²SCAN's value.", "in r²SCAN": {"form": "The guest is on a site of Al, 0.07 Å from its centre. Empty or shared site: Al (3.0 Å from the guest). An atom of Al (3.4 Å from the guest) lies off the sites, 2.37 Å from an atom of Al. An atom of Al (3.5 Å from the guest) lies off the sites, 2.37 Å from an atom of Al.", "guest's nearest atoms' distances, Å": {"Ti": [2.9, 2.9, 2.93, 2.93, 2.98, 2.98], "Al": [3.06, 3.06, 3.1, 3.12, 3.22, 3.44, 3.47]}, "guest's moment, μB": 0.11, "relaxation volume, Å³": 19.1, "atoms around the guest (x y z from it, Å)": "Ti -1.50 0.94 -2.30; Ti -1.50 0.94 2.30; Ti 0.06 -1.79 2.32; Ti 0.06 -1.79 -2.32; Ti 1.62 0.94 2.32; Ti 1.62 0.94 -2.32; Al -0.92 2.91 0.00; Al -1.50 -2.67 0.00; Al 1.60 -2.65 0.00; Al 3.12 0.05 0.00; Al 1.75 2.70 0.00; Al -2.97 1.73 0.00; Al -3.41 -0.60 0.00", "strain energy of the fixed cell, eV": 0.09}}}, "notes_on_the_results": {"doubts": ["The final run for the guest on the Al site fell 0.13 eV into another electronic or magnetic state, and the atoms weren't relaxed again."]}, "run_times": ["r²SCAN relaxation of the perfect supercell, in our DFT code (128 atoms): 74 s on 16 vCPUs (AMD EPYC).", "r²SCAN single points at the full cutoff, on the fine mesh with a search for lower electronic states, and on the coarse mesh, in our DFT code (128 atoms): 352 s on 32 vCPUs (AMD EPYC).", "single points in PBEsol, RPBE, optB86b-vdW, in our DFT code (128 atoms): 175 s on 8 vCPUs (AMD EPYC).", "relaxations of a reference crystal or molecule in each functional, in our DFT code, 10 runs (1 to 8 atoms): 4 to 49 s each on 8 vCPUs (AMD EPYC, Intel Xeon).", "a search for single sites' forms with the learned potential PET-OMat-S 1.0, which only proposes structures, 2 runs (128 atoms): 72 to 85 s each on 4 vCPUs (AMD EPYC).", "r²SCAN relaxations of one site, in our DFT code, 2 runs (128 atoms): 73 to 78 s each on 8 vCPUs (AMD EPYC).", "r²SCAN single points at the full cutoff, on the fine mesh with a search for lower electronic states, and on the coarse mesh, in our DFT code, 8 runs (128 to 129 atoms): 33 to 70 s each on one H100.", "single points in PBEsol, RPBE, optB86b-vdW, in our DFT code, 3 runs (128 to 129 atoms): 17 to 97 s each on one H100.", "a search for forms and paths with the learned potential PET-OMat-S 1.0, which only proposes structures (129 atoms): 1,432 s on 8 vCPUs (AMD EPYC).", "a stretch of the search for the lowest path, which is many r²SCAN relaxations and elastic bands, in our DFT code (129 atoms): 878 s on one H100."]}